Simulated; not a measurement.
{"property": "migration barrier, by several methods", "host": "HfO2", "host_structure": "monoclinic", "defect": "vacancy of O", "charge": 2, "unpaired_electrons": 0, "definition": "One hop of an atom of O into the fully charged vacancy, over the shortest distance between two sites of that element (in r²SCAN's perfect crystal, 2.53 Å), counted from the lower of its two ends. It had one elastic band, and no other path or form was sought, so it needn't be the barrier to long-range diffusion. That charge needn't be the stable one. This hop joins a 3-fold and a 4-fold coordinated site.", "in_every_method": "The structures are r²SCAN's, in fixed supercells on the host's r²SCAN lattice, and the other methods' values are at those. A method shares the doubts of those that it builds on. There is no zero-point, thermal or spin–orbit term, and the two functionals have no added dispersion term. The supercells have no spin polarisation. A charged cell has a uniform background, and no correction, which would nearly cancel in a barrier.", "check_against_measurements": "The measured barriers were in cubic halides, LiH, MgO and SrTiO₃, and all but one were under 1 eV, so they say little of other oxides, nitrides or higher charges, whose errors may be several times as large.", "methods": [{"method": "r²SCAN", "program": "dft", "how": "Plane-wave PAW DFT at 520 eV, in 240 sites. The structures were relaxed with Γ alone, and the value is from single points with one mean-value k-point.", "known_error": "It missed 18 measured barriers of vacancies in simple salts and oxides by 0.10 eV on average (at worst 0.34 too low).", "barrier_eV": 0.8, "energies_of_the_band's_images_as_relaxed_eV": [0.0, 0.13, 0.37, 0.68, 0.8, 0.72, 0.63]}, {"method": "HSE06", "program": "dft", "how": "r²SCAN's value, plus the change from r²SCAN to HSE06 in self-consistent single points, in 96 sites at 520 eV with 2×2×2 k-points.", "known_error": "It missed 18 measured barriers of vacancies in simple salts and oxides by 0.12 eV on average (at worst 0.38 too low).", "barrier_eV": 0.8}, {"method": "RPA+ on r²SCAN's orbitals", "program": "dft", "how": "r²SCAN's value, plus the change from r²SCAN to exact exchange with random-phase correlation and a local short-range correction, evaluated once on r²SCAN's orbitals. That is for the whole cell of 96 sites at 500 eV, without the cores' correlation, at the one k-point (½, ½, 0).", "known_error": "It missed 18 measured barriers of vacancies in simple salts and oxides by 0.09 eV on average (at worst 0.33 too low). Another k-point moved its change by up to 0.24 eV in a test with a small gap, and by 0.03 or less in four others.", "barrier_eV": 0.87, "each_run_with_its_scf": ["30.4 minutes on 60 vCPUs, with 38 GiB", "54.9 minutes on 60 vCPUs, with 38 GiB"]}, {"method": "RPA+ on HSE06's orbitals", "program": "dft", "how": "HSE06's value, plus the change from HSE06 to exact exchange with random-phase correlation and a local short-range correction, evaluated once on HSE06's orbitals. That is for the whole cell of 96 sites at 500 eV, without the cores' correlation, at the one k-point (½, ½, 0).", "known_error": "It missed 18 measured barriers of vacancies in simple salts and oxides by 0.09 eV on average (at worst 0.34 too low). Other k-points moved its change by up to 0.05 eV in five hops in Si and Ge.", "barrier_eV": 0.87, "each_run_with_its_scf": ["90.7 minutes on 60 vCPUs, with 60 GiB", "75.0 minutes on 60 vCPUs, with 60 GiB"]}, {"method": "CCSD(T) embedded in RPA+", "program": "dft", "how": "The value in RPA+ on HSE06's orbitals, plus the change when coupled cluster with singles, doubles and perturbative triples replaces it for 52 electrons on and around 1 O and 2 Hf, in the same cell and at the same k-point. It keeps about 8 to 11 virtual natural orbitals for each occupied one, with an MP2 correction for more. The rest of the crystal stays in RPA+.", "known_error": "It missed 18 measured barriers of vacancies in simple salts and oxides by 0.09 eV on average (at worst 0.34 too low). A larger region or more virtual orbitals moved it by up to 0.03 eV in five simple closed-shell hops.", "barrier_eV": 0.89, "each_run_with_its_scf_and_rpa": ["157.6 minutes on 60 vCPUs, with 60 GiB", "147.7 minutes on 60 vCPUs, with 60 GiB"]}], "warnings_in_those_runs": {"correlation_precision": "With these settings, the correlated method runs partly below double precision."}, "structures": {"about": "r²SCAN's places in the smaller cell, in Å, of the atoms near the change, at the minimum and then at the saddle, where like atoms are paired by nearness. A star marks CCSD(T)'s region.", "unit_cell_ang": [[5.114, 0.0, 0.0], [0.0, 5.182, 0.0], [-0.871, 0.0, 5.223]], "supercell_ang": [[-1.741, 0.0, 10.446], [9.357, 0.0, 5.223], [-0.871, 10.363, 5.223]], "atoms": ["O* 0.00 0.00 0.00 → -1.24 0.37 -0.57", "Hf* -0.66 -1.24 -1.61 → -0.81 -1.20 -1.67", "Hf* -1.18 1.18 1.24 → -1.34 1.19 1.23", "Hf 1.41 1.53 -1.10 → 1.45 1.60 -1.14", "Hf 0.98 -1.53 1.54 → 1.07 -1.62 1.68", "O -0.10 -2.58 -0.10 → -0.01 -2.31 -0.07", "O -0.18 2.63 -0.08 → -0.11 2.65 -0.06", "O 0.83 0.02 -2.52 → 0.81 0.02 -2.46", "O -0.05 0.06 2.74 → -0.03 0.04 2.61", "O -2.38 -0.39 1.77 → -2.44 -0.38 1.86", "O -2.91 2.09 0.67 → -2.99 2.15 0.77", "Hf -3.89 1.60 -1.13 → -3.79 1.57 -1.11", "O -1.61 -0.24 -3.20 → -1.57 -0.39 -3.44", "O -2.52 -2.04 -1.69 → -2.57 -2.11 -1.79", "O -2.48 2.87 -1.84 → -2.47 2.93 -1.81", "O 2.12 2.14 0.82 → 2.13 2.11 0.81", "O 3.11 0.41 -0.80 → 3.07 0.39 -0.78", "O 2.68 -0.43 1.80 → 2.71 -0.44 1.82"]}, "run_times": ["r²SCAN relaxation of the crystal, in the DFT code (12 atoms): 32 s on 16 vCPUs (AMD EPYC).", "r²SCAN relaxation, in the DFT code, 4 runs (95 to 239 atoms): 26 to 68 s each on 16 vCPUs (AMD EPYC).", "r²SCAN elastic band, in the DFT code, 2 runs (95 to 239 atoms): 64 to 192 s each on 32 vCPUs (AMD EPYC).", "r²SCAN single point, in the DFT code, 4 runs (95 to 239 atoms): 69 to 96 s each on 16 vCPUs (AMD EPYC).", "HSE06 single point, in the DFT code, 2 runs (95 atoms): 230 to 378 s each on 16 vCPUs (AMD EPYC).", "RPA+ single point on r²SCAN's orbitals, in the DFT code, 2 runs (95 atoms): 1,827 to 3,296 s each on 60 vCPUs (AMD EPYC, Intel Xeon).", "RPA+ single point on HSE06's orbitals, in the DFT code, 2 runs (95 atoms): 4,505 to 5,446 s each on 60 vCPUs (Intel Xeon).", "CCSD(T) within RPA+ single point on HSE06's orbitals, in the DFT code, 2 runs (95 atoms): 8,864 to 9,456 s each on 60 vCPUs (Intel Xeon)."]}